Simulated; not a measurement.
{"series": "the band offsets of nitrided SiO₂ on Si(110) and of stacks of the same bonding, by the channel's share of Ge", "what_changes": "the channel's share of Ge", "about": "These values are gathered from the members' own records, and the series may have further members that aren't given here. A pair of members is compared in the methods that have both. The methods disagree on it if two put it in opposite orders, each by more than any stated margin, and it's otherwise too close to tell if one is within that margin. Signs are counted likewise. A percentage is null where the mean size is within the margin. Agreement between methods doesn't show that they're right.", "quantities": [{"quantity": "the barrier for holes at interface 1, in eV", "methods_and_checks": ["Plane-wave PAW DFT, with waves that fade out about a cutoff of 510 eV and end at 561, the one k-point (¼, ¼, ¼) and 0.01 eV of Gaussian smearing. The meta-GGA r²SCAN and the screened hybrid HSE06 each relaxed all the atoms, at a fixed lattice. A layer's band edges are calculated apart, in the same functional on a k-mesh, and lined up by the potential at its inner atoms. They are the bulk material's, and lack a thin layer's confinement, though a monolayer's are those of the lone sheet. A crystal's have r²SCAN's shift from spin–orbit coupling, which nothing else has, and a glass's lie in the tails of its bands. Against 36 measured valence offsets at insulators, HSE06 was 0.73 eV off on average (36% of their size), mostly too low. That missed our marks, but beat predicting no change between like cases. Against 21 measured barriers for electrons, counted from either edge of the channel, HSE06 was 0.62 eV off on average (19% of their size). That missed our marks, but beat predicting no change between like cases. Laboratories differ by over 1 eV on several of these pairs, and many samples have an interlayer that these stacks lack."], "members": [{"member": "0% (from Si into amorphous SiO₂)", "HSE06": 3.48, "HISS": 3.94, "TASK": 3.28, "r²SCAN": 2.91}, {"member": "25% (from Si₀.₇₅Ge₀.₂₅ into amorphous SiO₂)", "HSE06": 3.77, "HISS": 4.26, "TASK": 3.55, "r²SCAN": 3.18}], "agreement": {"margin": 0.05, "HISS against HSE06": {"on_each_member's_sign": {"agree": 2, "disagree": 0}, "on_each_pair's_order": {"agree": 1, "disagree": 0}, "mean_difference": 0.475, "mean_absolute_difference_as_percent_of_the_mean_size": 13.1, "mean_absolute_difference_in_changes_between_members_as_percent_of_their_mean_size": 10.3}, "TASK against HSE06": {"on_each_member's_sign": {"agree": 2, "disagree": 0}, "on_each_pair's_order": {"agree": 1, "disagree": 0}, "mean_difference": -0.21, "mean_absolute_difference_as_percent_of_the_mean_size": 5.8, "mean_absolute_difference_in_changes_between_members_as_percent_of_their_mean_size": 6.9}, "r²SCAN against HSE06": {"on_each_member's_sign": {"agree": 2, "disagree": 0}, "on_each_pair's_order": {"agree": 1, "disagree": 0}, "mean_difference": -0.58, "mean_absolute_difference_as_percent_of_the_mean_size": 16.0, "mean_absolute_difference_in_changes_between_members_as_percent_of_their_mean_size": 6.9}}}, {"quantity": "the barrier for electrons at interface 1, in eV", "methods_and_checks": ["Plane-wave PAW DFT, with waves that fade out about a cutoff of 510 eV and end at 561, the one k-point (¼, ¼, ¼) and 0.01 eV of Gaussian smearing. The meta-GGA r²SCAN and the screened hybrid HSE06 each relaxed all the atoms, at a fixed lattice. A layer's band edges are calculated apart, in the same functional on a k-mesh, and lined up by the potential at its inner atoms. They are the bulk material's, and lack a thin layer's confinement, though a monolayer's are those of the lone sheet. A crystal's have r²SCAN's shift from spin–orbit coupling, which nothing else has, and a glass's lie in the tails of its bands. Against 36 measured valence offsets at insulators, HSE06 was 0.73 eV off on average (36% of their size), mostly too low. That missed our marks, but beat predicting no change between like cases. Against 21 measured barriers for electrons, counted from either edge of the channel, HSE06 was 0.62 eV off on average (19% of their size). That missed our marks, but beat predicting no change between like cases. Laboratories differ by over 1 eV on several of these pairs, and many samples have an interlayer that these stacks lack."], "members": [{"member": "0% (from Si into amorphous SiO₂)", "HSE06": 2.87, "HISS": 3.19, "TASK": 4.22, "r²SCAN": 2.7}, {"member": "25% (from Si₀.₇₅Ge₀.₂₅ into amorphous SiO₂)", "HSE06": 2.8, "HISS": 3.13, "TASK": 4.13, "r²SCAN": 2.64}], "agreement": {"margin": 0.05, "HISS against HSE06": {"on_each_member's_sign": {"agree": 2, "disagree": 0}, "on_each_pair's_order": {"agree": 1, "disagree": 0}, "mean_difference": 0.325, "mean_absolute_difference_as_percent_of_the_mean_size": 11.5, "mean_absolute_difference_in_changes_between_members_as_percent_of_their_mean_size": 14.3}, "TASK against HSE06": {"on_each_member's_sign": {"agree": 2, "disagree": 0}, "on_each_pair's_order": {"agree": 1, "disagree": 0}, "mean_difference": 1.34, "mean_absolute_difference_as_percent_of_the_mean_size": 47.3, "mean_absolute_difference_in_changes_between_members_as_percent_of_their_mean_size": 28.6}, "r²SCAN against HSE06": {"on_each_member's_sign": {"agree": 2, "disagree": 0}, "on_each_pair's_order": {"agree": 1, "disagree": 0}, "mean_difference": -0.165, "mean_absolute_difference_as_percent_of_the_mean_size": 5.8, "mean_absolute_difference_in_changes_between_members_as_percent_of_their_mean_size": 14.3}}}, {"quantity": "the barrier for holes at interface 2, in eV", "methods_and_checks": ["Plane-wave PAW DFT, with waves that fade out about a cutoff of 510 eV and end at 561, the one k-point (¼, ¼, ¼) and 0.01 eV of Gaussian smearing. The meta-GGA r²SCAN and the screened hybrid HSE06 each relaxed all the atoms, at a fixed lattice. A layer's band edges are calculated apart, in the same functional on a k-mesh, and lined up by the potential at its inner atoms. They are the bulk material's, and lack a thin layer's confinement, though a monolayer's are those of the lone sheet. A crystal's have r²SCAN's shift from spin–orbit coupling, which nothing else has, and a glass's lie in the tails of its bands. Against 36 measured valence offsets at insulators, HSE06 was 0.73 eV off on average (36% of their size), mostly too low. That missed our marks, but beat predicting no change between like cases. Against 21 measured barriers for electrons, counted from either edge of the channel, HSE06 was 0.62 eV off on average (19% of their size). That missed our marks, but beat predicting no change between like cases. Laboratories differ by over 1 eV on several of these pairs, and many samples have an interlayer that these stacks lack."], "members": [{"member": "0% (from Si into amorphous SiO₂)", "HSE06": 3.64, "HISS": 4.14, "TASK": 3.44, "r²SCAN": 3.07}, {"member": "25% (from Si₀.₇₅Ge₀.₂₅ into amorphous SiO₂)", "HSE06": 3.9, "HISS": 4.42, "TASK": 3.68, "r²SCAN": 3.3}], "agreement": {"margin": 0.05, "HISS against HSE06": {"on_each_member's_sign": {"agree": 2, "disagree": 0}, "on_each_pair's_order": {"agree": 1, "disagree": 0}, "mean_difference": 0.51, "mean_absolute_difference_as_percent_of_the_mean_size": 13.5, "mean_absolute_difference_in_changes_between_members_as_percent_of_their_mean_size": 7.7}, "TASK against HSE06": {"on_each_member's_sign": {"agree": 2, "disagree": 0}, "on_each_pair's_order": {"agree": 1, "disagree": 0}, "mean_difference": -0.21, "mean_absolute_difference_as_percent_of_the_mean_size": 5.6, "mean_absolute_difference_in_changes_between_members_as_percent_of_their_mean_size": 7.7}, "r²SCAN against HSE06": {"on_each_member's_sign": {"agree": 2, "disagree": 0}, "on_each_pair's_order": {"agree": 1, "disagree": 0}, "mean_difference": -0.585, "mean_absolute_difference_as_percent_of_the_mean_size": 15.5, "mean_absolute_difference_in_changes_between_members_as_percent_of_their_mean_size": 11.5}}}, {"quantity": "the barrier for electrons at interface 2, in eV", "methods_and_checks": ["Plane-wave PAW DFT, with waves that fade out about a cutoff of 510 eV and end at 561, the one k-point (¼, ¼, ¼) and 0.01 eV of Gaussian smearing. The meta-GGA r²SCAN and the screened hybrid HSE06 each relaxed all the atoms, at a fixed lattice. A layer's band edges are calculated apart, in the same functional on a k-mesh, and lined up by the potential at its inner atoms. They are the bulk material's, and lack a thin layer's confinement, though a monolayer's are those of the lone sheet. A crystal's have r²SCAN's shift from spin–orbit coupling, which nothing else has, and a glass's lie in the tails of its bands. Against 36 measured valence offsets at insulators, HSE06 was 0.73 eV off on average (36% of their size), mostly too low. That missed our marks, but beat predicting no change between like cases. Against 21 measured barriers for electrons, counted from either edge of the channel, HSE06 was 0.62 eV off on average (19% of their size). That missed our marks, but beat predicting no change between like cases. Laboratories differ by over 1 eV on several of these pairs, and many samples have an interlayer that these stacks lack."], "members": [{"member": "0% (from Si into amorphous SiO₂)", "HSE06": 2.7, "HISS": 2.99, "TASK": 4.05, "r²SCAN": 2.53}, {"member": "25% (from Si₀.₇₅Ge₀.₂₅ into amorphous SiO₂)", "HSE06": 2.68, "HISS": 2.96, "TASK": 4.0, "r²SCAN": 2.51}], "agreement": {"margin": 0.05, "HISS against HSE06": {"on_each_member's_sign": {"agree": 2, "disagree": 0}, "on_each_pair's_order": {"agree": 0, "disagree": 0, "too_close_to_tell": 1}, "mean_difference": 0.285, "mean_absolute_difference_as_percent_of_the_mean_size": 10.6, "mean_absolute_difference_in_changes_between_members_as_percent_of_their_mean_size": null}, "TASK against HSE06": {"on_each_member's_sign": {"agree": 2, "disagree": 0}, "on_each_pair's_order": {"agree": 0, "disagree": 0, "too_close_to_tell": 1}, "mean_difference": 1.33, "mean_absolute_difference_as_percent_of_the_mean_size": 49.6, "mean_absolute_difference_in_changes_between_members_as_percent_of_their_mean_size": null}, "r²SCAN against HSE06": {"on_each_member's_sign": {"agree": 2, "disagree": 0}, "on_each_pair's_order": {"agree": 0, "disagree": 0, "too_close_to_tell": 1}, "mean_difference": -0.17, "mean_absolute_difference_as_percent_of_the_mean_size": 6.3, "mean_absolute_difference_in_changes_between_members_as_percent_of_their_mean_size": null}}}]}